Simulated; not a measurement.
{"property": "how strain changes a point defect's energies", "host": "diamond", "formula": "C", "defect": "Al on a site of C paired with an interstitial H", "symbol": "Al_C–H_i", "method": "Plane-wave PAW DFT, in a supercell of 256 sites with one k-point away from Γ, Gaussian smearing of 0.01 eV and no symmetry, at 0 K and without vibrations, dispersion or spin–orbit coupling. Each charge starts from its own lowest site, structure and spin, which a search of many sites, rebonded shapes and random moves had found in r²SCAN and HSE06, without strain and with an older build. HSE06 relaxed the atoms to 0.005 eV/Å without strain, and to 0.01 at each strain of the series. DD-r²SCAN and r²SCAN each moved the atoms again, without strain. Each method has its own lattice and elastic constants, and its cutoff's middle is 510 eV in HSE06, 570 eV in DD-r²SCAN and 570 eV in r²SCAN. DD-r²SCAN is a dielectric-dependent global hybrid on r²SCAN, whose 17.3% of exact exchange is the inverse of r²SCAN's optical permittivity. G₀W₀ gives only the slope of the host's gap, on r²SCAN's orbitals and lattice and among 6×6×6 k-points. Each relaxed cell was searched for lower electronic states, with an open shell's net spin held. A strained one starts from the unstrained structure and magnetic order, so another form may come lower under strain. Dipoles come from the stress less the perfect supercell's, averaged over the defect's own symmetry. Charged formation energies have Kumagai and Oba's correction, with r²SCAN's static permittivity and its slope in the strain. Their dipoles take the band edge's own slope, in place of the program's estimated offset.", "known_error": "Against measurements, and as a share of their mean size, HSE06 missed the volumes of 12 dopants in Si, Ge, GaAs and diamond by 20% on average, the pressure shifts of 16 levels in Si, Ge, GaAs and InP by 19%, and the traceless dipoles of 6 defects in Si and diamond by 26%, with every clear sign right. Most of those levels' shifts are largely the band's own. No other host was checked, and so no oxide or nitride.", "definitions": "Strain and stress are positive in tension. The conventional cell's a lies along x and its b in the plane of x and y, and tensors are listed as xx, yy, zz, yz, xz and xy. The elastic dipole is minus the formation energy's slope in the strain, with the atoms' chemical potentials fixed. The relaxation volume is that energy's slope in the pressure, where 1 Å³ is 6.24 meV/GPa. It's the crystal's change of volume at a fixed number of sites. An atom's listed neighbours are only its nearest, and may leave out bonds that are over about a tenth longer. A charged defect's values depend on where its electrons go, and have the Fermi level tied to the valence band's top unless they name the conduction band. Where a strain splits either edge, dipoles and slopes take its mean, while the series takes the highest valence state and the lowest conduction one. Under biaxial strain the crystal is a film on the named plane with a free face, and under uniaxial stress a bar along the named direction with free sides, both by linear elasticity. Slopes are for the printed orientation under each equivalent plane or direction. The series takes at each sign the one that lowers the energy most, as if the defect could turn. Each charge is oriented and turned by itself, so the difference of two charges' printed slopes needn't be a level's.", "notes": ["At the charge -1: In the search this pair lay above its separated parts at every Fermi level, so it isn't bound, and would last only while they can't move.", "At the charge -2: In the search this pair lay above its separated parts at every Fermi level, so it isn't bound, and would last only while they can't move."], "host_crystal": {"space_group": "Fd-3m", "a_b_c_Å": {"HSE06": [3.546, 3.546, 3.546], "DD-r²SCAN": [3.546, 3.546, 3.546], "r²SCAN": [3.56, 3.56, 3.56]}, "volume_per_atom_Å3": {"HSE06": 5.57, "DD-r²SCAN": 5.57, "r²SCAN": 5.64}, "bulk_modulus_GPa": {"HSE06": 470, "DD-r²SCAN": 471, "r²SCAN": 451}, "elastic_constants_in_HSE06_GPa": {"C11": 1138, "C12": 137, "C44": 609}, "band_gap_eV": {"HSE06": 5.33, "DD-r²SCAN": 5.62, "r²SCAN": 4.36}, "gap_under_pressure_meV_per_GPa": {"HSE06": 5.3, "DD-r²SCAN": 5.5, "r²SCAN": 5.2, "G₀W₀": 6.2}, "dipole_to_add_per_unit_charge_for_the_conduction_band_in_HSE06_eV": [2.5, 2.5, 2.5, 0.0, 0.0, 0.0]}, "states": [{"charge": 0, "net_spin_μB": 0, "structure_in_HSE06": {"point_group_within_0.04_Å": "m", "in_words": "One Al has 1 H at 1.45 Å, 3 C at 1.71 to 1.79 Å and 1 C at 2.01 Å, and lies 0.28 Å from a site of C, which in the perfect crystal has 4 neighbours at a mean 1.53 Å. One H lies between the sites, with 1 C at 1.09 Å and 1 Al at 1.45 Å.", "nearest_atoms_Å": ["Al 0.16 -0.16 0.69", "H -0.16 0.16 -0.69", "C -0.93 0.93 -0.61", "C 1.10 1.03 1.49", "C 1.05 -1.05 -0.57", "C -1.03 -1.10 1.49"]}, "Bader_charges_and_volumes_in_HSE06": "Al +2.41 e and 3.1 Å³; H -0.01 e and 1.9 Å³", "elastic_dipole_eV": {"HSE06": [33.4, 33.4, 39.8, -0.2, 0.2, 8.2], "DD-r²SCAN": [33.8, 33.8, 40.2, -0.2, 0.2, 8.2], "r²SCAN": [32.9, 32.9, 39.3, -0.2, 0.2, 8.1]}, "relaxation_volume_Å3": {"HSE06": 12.1, "DD-r²SCAN": 12.2, "r²SCAN": 12.4}, "slopes_of_the_formation_energy": {"meV_per_%_of_biaxial_strain": {"(0 0 1)": {"HSE06": -573, "DD-r²SCAN": -587, "r²SCAN": -574}, "(0 1 0), (1 0 0)": {"HSE06": -652, "DD-r²SCAN": -665, "r²SCAN": -651}}, "meV_per_%_of_strain_under_uniaxial_stress": {"[1 1 0]": {"HSE06": -366, "DD-r²SCAN": -373, "r²SCAN": -365}, "[1 -1 0]": {"HSE06": -201, "DD-r²SCAN": -207, "r²SCAN": -201}, "[1 0 -1], [0 1 1]": {"HSE06": -320, "DD-r²SCAN": -328, "r²SCAN": -320}, "[1 0 1], [0 1 -1]": {"HSE06": -325, "DD-r²SCAN": -331, "r²SCAN": -323}}}}, {"charge": -1, "net_spin_μB": 1, "structure_in_HSE06": {"point_group_within_0.04_Å": "m", "in_words": "One Al has 4 C at 1.75 to 1.76 Å and 1 H at 1.90 Å, and lies on a site of C, which in the perfect crystal has 4 neighbours at a mean 1.53 Å. One H lies between the sites, with 2 C at 1.14 to 1.15 Å. One C has 1 H at 1.14 Å, 2 C at 1.43 Å and 1 Al at 1.75 Å, and lies 0.44 Å from a site of C, which in the perfect crystal has 4 neighbours at a mean 1.53 Å. The host's other largest moves are C by 0.35 Å. The largest moments, in μB, are 0.31 on C and 0.27 on C.", "nearest_atoms_Å": ["Al 0.71 -0.56 0.71", "C -0.12 0.74 -0.12", "H -0.60 -0.17 -0.60", "C -1.29 -0.78 -1.29", "C -1.12 1.33 0.71", "C 0.71 1.33 -1.12", "C 1.72 0.47 1.72", "C 1.68 -1.58 -0.36", "C -0.36 -1.58 1.68"]}, "Bader_charges_and_volumes_in_HSE06": "Al +2.40 e and 3.0 Å³; H +0.12 e and 1.7 Å³; C -0.70 e and 7.1 Å³", "elastic_dipole_eV": {"HSE06": [39.9, 51.7, 39.9, 11.3, 4.6, 11.3], "DD-r²SCAN": [40.2, 52.3, 40.2, 11.5, 4.8, 11.5], "r²SCAN": [39.0, 51.0, 39.0, 11.3, 4.6, 11.3]}, "relaxation_volume_Å3": {"HSE06": 14.9, "DD-r²SCAN": 15.0, "r²SCAN": 15.3}, "relaxation_volume_with_the_Fermi_level_at_the_conduction_band_Å3": {"HSE06": 14.1, "DD-r²SCAN": 14.2, "r²SCAN": 14.5}, "slopes_of_the_formation_energy": {"meV_per_%_of_biaxial_strain": {"(0 0 1), (1 0 0)": {"HSE06": -820, "DD-r²SCAN": -836, "r²SCAN": -817}, "(0 1 0)": {"HSE06": -674, "DD-r²SCAN": -687, "r²SCAN": -671}}, "meV_per_%_of_strain_under_uniaxial_stress": {"[1 1 0], [0 1 1]": {"HSE06": -520, "DD-r²SCAN": -530, "r²SCAN": -517}, "[1 -1 0], [0 1 -1]": {"HSE06": -292, "DD-r²SCAN": -298, "r²SCAN": -289}, "[1 0 -1]": {"HSE06": -287, "DD-r²SCAN": -292, "r²SCAN": -284}, "[1 0 1]": {"HSE06": -381, "DD-r²SCAN": -388, "r²SCAN": -378}}}}, {"charge": -2, "net_spin_μB": 0, "structure_in_HSE06": {"point_group_within_0.04_Å": "m", "in_words": "One Al has 4 C at 1.73 to 1.78 Å and 1 H at 1.94 Å, and lies on a site of C, which in the perfect crystal has 4 neighbours at a mean 1.53 Å. One H lies between the sites, with 2 C at 1.10 to 1.24 Å. One C has 1 H at 1.10 Å, 2 C at 1.41 Å and 1 Al at 1.73 Å, and lies 0.47 Å from a site of C, which in the perfect crystal has 4 neighbours at a mean 1.53 Å. The host's other largest moves are C by 0.42 Å.", "nearest_atoms_Å": ["Al 0.71 -0.61 0.71", "C -0.09 0.70 -0.09", "H -0.62 -0.09 -0.62", "C -1.28 -0.91 -1.28", "C -1.06 1.28 0.75", "C 0.75 1.28 -1.06", "C 1.71 -1.65 -0.32", "C -0.32 -1.65 1.71", "C 1.75 0.39 1.75"]}, "Bader_charges_and_volumes_in_HSE06": "Al +2.40 e and 3.1 Å³; H +0.23 e and 1.5 Å³; C -0.84 e and 7.2 Å³", "elastic_dipole_eV": {"HSE06": [40.5, 56.6, 40.5, 13.9, 5.2, 13.9], "DD-r²SCAN": [40.8, 57.3, 40.8, 14.2, 5.5, 14.2], "r²SCAN": [39.8, 55.6, 39.8, 13.8, 5.4, 13.8]}, "relaxation_volume_Å3": {"HSE06": 15.6, "DD-r²SCAN": 15.7, "r²SCAN": 16.0}, "relaxation_volume_with_the_Fermi_level_at_the_conduction_band_Å3": {"HSE06": 13.9, "DD-r²SCAN": 14.0, "r²SCAN": 14.3}, "slopes_of_the_formation_energy": {"meV_per_%_of_biaxial_strain": {"(0 0 1), (1 0 0)": {"HSE06": -874, "DD-r²SCAN": -890, "r²SCAN": -868}, "(0 1 0)": {"HSE06": -674, "DD-r²SCAN": -689, "r²SCAN": -675}}, "meV_per_%_of_strain_under_uniaxial_stress": {"[1 1 0], [0 1 1]": {"HSE06": -573, "DD-r²SCAN": -584, "r²SCAN": -568}, "[1 -1 0], [0 1 -1]": {"HSE06": -292, "DD-r²SCAN": -297, "r²SCAN": -288}, "[1 0 -1]": {"HSE06": -281, "DD-r²SCAN": -286, "r²SCAN": -278}, "[1 0 1]": {"HSE06": -386, "DD-r²SCAN": -396, "r²SCAN": -388}}}}], "levels": [{"transition": "(0/-1)", "above_the_valence_band_eV": {"HSE06": 4.52, "DD-r²SCAN": 4.48, "r²SCAN": 3.72}, "growth_of_its_distance_from_the_valence_band_meV_per_GPa": {"HSE06": 18, "DD-r²SCAN": 18, "r²SCAN": 18}, "growth_of_its_distance_from_the_conduction_band_meV_per_GPa": {"HSE06": -12, "DD-r²SCAN": -12, "r²SCAN": -13}}, {"transition": "(-1/-2)", "above_the_valence_band_eV": {"HSE06": 4.94, "DD-r²SCAN": 5.13, "r²SCAN": 4.35}, "growth_of_its_distance_from_the_valence_band_meV_per_GPa": {"HSE06": 4, "DD-r²SCAN": 4, "r²SCAN": 4}, "growth_of_its_distance_from_the_conduction_band_meV_per_GPa": {"HSE06": 1, "DD-r²SCAN": 1, "r²SCAN": 1}}], "agreement_of_the_methods": "Each of the defect's volumes and slopes has 3 methods. Of the 26 that aren't close to zero, they agree on every sign, and their range is a median 3% of the largest size. They agree on the order of the charges' volumes.", "series_in_HSE06": {"hydrostatic_pressure": {"volume_change_%": [-1.5, 0.0, 1.5], "pressure_GPa": [7.27, 0.0, -6.85], "band_gap_eV": [5.366, 5.328, 5.291], "charge_0": {"change_in_formation_energy_meV": [538, 0, -528], "mean_distance_from_Al_to_its_1_nearest_H_Å": [1.444, 1.45, 1.455], "mean_distance_from_H_to_its_1_nearest_C_Å": [1.095, 1.093, 1.092]}, "charge_-1": {"change_in_formation_energy_meV": [665, 0, -652], "mean_distance_from_Al_to_its_4_nearest_C_Å": [1.753, 1.761, 1.768], "mean_distance_from_H_to_its_2_nearest_C_Å": [1.138, 1.143, 1.147]}, "charge_-2": {"change_in_formation_energy_meV": [696, 0, -684], "mean_distance_from_Al_to_its_4_nearest_C_Å": [1.754, 1.762, 1.77], "mean_distance_from_H_to_its_1_nearest_C_Å": [1.096, 1.099, 1.101]}, "(0/-1)_above_the_valence_band_eV": [4.651, 4.524, 4.4], "(-1/-2)_above_the_valence_band_eV": [4.971, 4.94, 4.909]}, "biaxial_strain_on_(0 0 1)_unless_another_is_named": {"strain_%": [-2.0, -1.0, 0.0, 1.0, 2.0], "stress_GPa": [-26.73, -12.88, 0.0, 11.97, 23.08], "volume_change_per_unit_strain": 1.76, "band_gap_eV": [5.069, 5.2, 5.328, 4.952, 4.591], "rise_of_the_valence_top_beyond_its_mean_slope_meV": [146, 69, 0, 130, 254], "what_spin–orbit_coupling_would_add_to_that_rise_meV": [0, 0, 0, -5, -5], "charge_0": {"plane": ["(0 0 1)", "(0 0 1)", null, "(0 1 0)", "(0 1 0)"], "change_in_formation_energy_meV": [1141, 572, 0, -652, -1303], "mean_distance_from_Al_to_its_1_nearest_H_Å": [1.438, 1.444, 1.45, 1.456, 1.463], "mean_distance_from_H_to_its_1_nearest_C_Å": [1.102, 1.097, 1.093, 1.092, 1.091]}, "charge_-1": {"plane": ["(0 1 0)", "(0 1 0)", null, "(0 0 1)", "(0 0 1)"], "change_in_formation_energy_meV": [1203, 606, 0, -950, -1892], "mean_distance_from_Al_to_its_4_nearest_C_Å": [1.746, 1.753, 1.761, 1.771, 1.781], "mean_distance_from_H_to_its_2_nearest_C_Å": [1.137, 1.14, 1.143, 1.149, 1.156]}, "charge_-2": {"plane": ["(0 1 0)", "(0 1 0)", null, "(0 0 1)", "(0 0 1)"], "change_in_formation_energy_meV": [1044, 533, 0, -1136, -2265], "mean_distance_from_Al_to_its_4_nearest_C_Å": [1.75, 1.756, 1.762, 1.773, 1.784], "mean_distance_from_H_to_its_1_nearest_C_Å": [1.085, 1.093, 1.099, 1.101, 1.102]}, "(0/-1)_above_the_valence_band_eV": [4.586, 4.558, 4.524, 4.226, 3.935], "(-1/-2)_above_the_valence_band_eV": [4.78, 4.868, 4.94, 4.754, 4.567]}, "uniaxial_stress_along_[1 1 0]_unless_another_is_named": {"strain_%": [-1.0, 0.0, 1.0], "stress_GPa": [-12.67, 0.0, 11.93], "volume_change_per_unit_strain": 0.87, "band_gap_eV": [5.247, 5.328, 5.13], "rise_of_the_valence_top_beyond_its_mean_slope_meV": [52, 0, 63], "what_spin–orbit_coupling_would_add_to_that_rise_meV": [-4, 0, -4], "charge_0": {"direction": ["[1 -1 0]", null, "[1 1 0]"], "change_in_formation_energy_meV": [198, 0, -366], "mean_distance_from_Al_to_its_1_nearest_H_Å": [1.447, 1.45, 1.453], "mean_distance_from_H_to_its_1_nearest_C_Å": [1.098, 1.093, 1.094]}, "charge_-1": {"direction": ["[1 0 -1]", null, "[1 1 0]"], "change_in_formation_energy_meV": [235, 0, -585], "mean_distance_from_Al_to_its_4_nearest_C_Å": [1.756, 1.761, 1.766], "mean_distance_from_H_to_its_2_nearest_C_Å": [1.142, 1.143, 1.148]}, "charge_-2": {"direction": ["[1 0 -1]", null, "[1 1 0]"], "change_in_formation_energy_meV": [177, 0, -706], "mean_distance_from_Al_to_its_4_nearest_C_Å": [1.757, 1.762, 1.768], "mean_distance_from_H_to_its_1_nearest_C_Å": [1.1, 1.099, 1.102]}, "(0/-1)_above_the_valence_band_eV": [4.561, 4.524, 4.305], "(-1/-2)_above_the_valence_band_eV": [4.881, 4.94, 4.819]}}, "run_times": ["HSE06 relaxation and search for lower states of the perfect supercell, in the DFT code (256 atoms): 982 s on 8 vCPUs (AMD EPYC).", "HSE06 relaxation and search for lower states, in the DFT code, 3 runs (257 atoms): 1,215 to 1,530 s each on 8 vCPUs (Intel Xeon).", "HSE06 relaxations and searches for lower states under strain of the perfect supercell, in the DFT code, 4 runs (256 atoms): 34 to 77 s each on one H200.", "HSE06 relaxations and searches for lower states under strain of the perfect supercell, in the DFT code, 2 runs (256 atoms): 44 to 67 s each on one H100.", "HSE06 relaxations and searches for lower states under strain, in the DFT code, 3 runs (257 atoms): 9,338 to 10,923 s each on 8 vCPUs (Intel Xeon).", "DD-r²SCAN relaxation and search for lower states of the perfect supercell, in the DFT code (256 atoms): 31 s on one H200.", "DD-r²SCAN relaxation and search for lower states, in the DFT code, 3 runs (257 atoms): 34 to 37 s each on one H100.", "r²SCAN relaxation and search for lower states of the perfect supercell, in the DFT code (256 atoms): 198 s on 8 vCPUs (AMD EPYC).", "r²SCAN relaxation and search for lower states, in the DFT code, 3 runs (257 atoms): 339 to 613 s each on 8 vCPUs (Intel Xeon)."]}